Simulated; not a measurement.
{"series": "On bare wurtzite ZnO(10-10), one Zn atom takes 2 Cl and then 2 of a neutral base", "what_changes": "the ligand", "about": "These values are gathered from the members' own records, and the series may have further members that aren't given here. A pair of members is compared in the methods that have both. The methods disagree on it if two put it in opposite orders, each by more than any stated margin, and it's otherwise too close to tell if one is within that margin. Signs are counted likewise. A percentage is null where the mean size is within the margin. Agreement between methods doesn't show that they're right.", "quantities": [{"quantity": "the energy to take up the last ligand, in eV", "methods_and_checks": ["A model of a step in thermal atomic layer etching. Materials and reagents are varied systematically, so this pair needn't be a known or workable etch. Each value is the energy of its equation's right side less the left, so a large positive one is a very unfavourable step. What isn't in square brackets is a gas. Each gas is the one written molecule, though some would condense or form dimers, as those of Al and Ga do strongly. Plane-wave PAW DFT, with no zero-point terms. Learned potentials proposed the structures, r²SCAN+rVV10 converged them, and any other method is a single point on those. RPBE has no dispersion term, so can put a state that dispersion binds, as it does a large adsorbed molecule, far too high. This sort of step hasn't been checked against measurements on surfaces. With two or more ligands on the atom, one search alone can miss a far lower form. "], "members": [{"member": "CH₃CN", "note": "[Zn with 2 Cl and 1 CH₃CN, 2 H] + CH₃CN → [Zn with 2 Cl and 2 CH₃CN, 2 H]. With 2 Cl and 1 CH₃CN, the Zn atom has moved 7.0 Å from its site, and is already partly removed. With 2 Cl and 2 CH₃CN, the Zn atom has moved 7.2 Å from its site, and is already partly removed. By a learned potential, the surface with 2 Cl and 1 CH₃CN on its Zn atom and 2 H on its O atoms is metastable by about 0.5 eV.", "r²SCAN+rVV10": -0.8, "HSE06-D3(BJ)": -0.76, "rev-vdW-DF2": -0.67, "RPBE": -0.1, "ωB97M-V": -0.75}, {"member": "CO", "note": "[Zn with 2 Cl and 1 CO, 2 H] + CO → [Zn with 2 Cl and 2 CO, 2 H]. With 2 Cl and 1 CO, the Zn atom has moved 5.7 Å from its site, and is already partly removed. With 2 Cl and 2 CO, the Zn atom has moved 7.1 Å from its site, and is already partly removed. By a learned potential, the surface with 2 Cl and 2 CO on its Zn atom and 2 H on its O atoms is metastable by about 0.8 eV.", "r²SCAN+rVV10": -0.3, "HSE06-D3(BJ)": -0.23, "rev-vdW-DF2": -0.26, "RPBE": 0.14, "ωB97M-V": -0.08}, {"member": "NH₃", "note": "[Zn with 2 Cl and 1 NH₃, 2 H] + NH₃ → [Zn with 2 Cl and 2 NH₃, 2 H]. With 2 Cl and 1 NH₃, the Zn atom has moved 6.9 Å from its site, and is already partly removed. With 2 Cl and 2 NH₃, the Zn atom has moved 7.1 Å from its site, and is already partly removed. By a learned potential, the surface with 2 Cl and 1 NH₃ on its Zn atom and 2 H on its O atoms is metastable by about 0.3 eV.", "r²SCAN+rVV10": -1.3, "HSE06-D3(BJ)": -1.25, "rev-vdW-DF2": -1.18, "RPBE": -0.72, "ωB97M-V": -1.26}, {"member": "NMe₃", "note": "[Zn with 2 Cl and 1 NMe₃, 2 H] + NMe₃ → [Zn with 2 Cl and 2 NMe₃, 2 H]. With 2 Cl and 1 NMe₃, the Zn atom has moved 5.6 Å from its site, and is already partly removed. With 2 Cl and 2 NMe₃, the Zn atom has moved 6.9 Å from its site, and is already partly removed. NMe₃ is trimethylamine. By a learned potential, the surface with 2 Cl and 2 NMe₃ on its Zn atom and 2 H on its O atoms is metastable by about 0.9 eV.", "r²SCAN+rVV10": -0.61, "HSE06-D3(BJ)": -0.57, "rev-vdW-DF2": -0.5, "RPBE": 0.46, "ωB97M-V": -0.65}, {"member": "N₂H₄", "note": "[Zn with 2 Cl and 1 N₂H₄, 2 H] + N₂H₄ → [Zn with 2 Cl and 2 N₂H₄, 2 H]. With 2 Cl and 1 N₂H₄, 1 of the surface's own O has changed site. That state's energy includes this, on which the methods can differ much. With 2 Cl and 1 N₂H₄, a ligand is mainly bonded to a neighbouring Zn atom. With 2 Cl and 2 N₂H₄, the Zn atom has moved 7.0 Å from its site, and is already partly removed. By a learned potential, the surface with 2 Cl and 1 N₂H₄ on its Zn atom and 2 H on its O atoms is metastable by about 0.6 eV. Its own record lists a doubt.", "r²SCAN+rVV10": -1.5, "HSE06-D3(BJ)": -1.4, "rev-vdW-DF2": -1.36, "RPBE": -0.8, "ωB97M-V": -1.44}, {"member": "PEt₃", "note": "[Zn with 2 Cl and 1 PEt₃, 2 H] + PEt₃ → [Zn with 2 Cl and 2 PEt₃, 2 H]. With 2 Cl and 1 PEt₃, the Zn atom has moved 4.6 Å from its site, and is already partly removed. With 2 Cl and 2 PEt₃, the Zn atom has moved 7.0 Å from its site, and is already partly removed. With 2 Cl and 2 PEt₃, a ligand is mainly bonded to a neighbouring Zn atom. PEt₃ is triethylphosphine. By a learned potential, the surface with 2 Cl and 1 PEt₃ on its Zn atom and 2 H on its O atoms is metastable by about 0.6 eV.", "r²SCAN+rVV10": -1.35, "HSE06-D3(BJ)": -1.42, "rev-vdW-DF2": -1.13, "RPBE": 0.18, "ωB97M-V": -1.35}, {"member": "PMe₃", "note": "[Zn with 2 Cl and 1 PMe₃, 2 H] + PMe₃ → [Zn with 2 Cl and 2 PMe₃, 2 H]. With 2 Cl and 1 PMe₃, the Zn atom has moved 6.5 Å from its site, and is already partly removed. With 2 Cl and 2 PMe₃, the Zn atom has moved 7.1 Å from its site, and is already partly removed. With 2 Cl and 2 PMe₃, a ligand is mainly bonded to a neighbouring Zn atom. PMe₃ is trimethylphosphine. By a learned potential, the surface with 2 Cl and 1 PMe₃ on its Zn atom and 2 H on its O atoms is metastable by about 0.4 eV.", "r²SCAN+rVV10": -1.28, "HSE06-D3(BJ)": -1.37, "rev-vdW-DF2": -1.11, "RPBE": -0.12, "ωB97M-V": -1.27}, {"member": "THF", "note": "[Zn with 2 Cl and 1 THF, 2 H] + THF → [Zn with 2 Cl and 2 THF, 2 H]. With 2 Cl and 1 THF, the Zn atom has moved 5.6 Å from its site, and is already partly removed. With 2 Cl and 2 THF, the Zn atom has moved 7.2 Å from its site, and is already partly removed. THF is tetrahydrofuran. By a learned potential, the surface with 2 Cl and 1 THF on its Zn atom and 2 H on its O atoms is metastable by about 0.5 eV.", "r²SCAN+rVV10": -0.75, "HSE06-D3(BJ)": -0.73, "rev-vdW-DF2": -0.63, "RPBE": 0.22, "ωB97M-V": -0.76}, {"member": "py", "note": "[Zn with 2 Cl and 1 py, 2 H] + pyridine → [Zn with 2 Cl and 2 py, 2 H]. With 2 Cl and 1 py, the Zn atom has moved 6.7 Å from its site, and is already partly removed. With 2 Cl and 2 py, the Zn atom has moved 6.9 Å from its site, and is already partly removed. py is pyridine. By a learned potential, the surface with 2 Cl and 2 py on its Zn atom and 2 H on its O atoms is metastable by about 0.5 eV.", "r²SCAN+rVV10": -1.01, "HSE06-D3(BJ)": -1.01, "rev-vdW-DF2": -0.91, "RPBE": -0.18, "ωB97M-V": -1.03}], "agreement": {"margin": 0.03, "all methods but RPBE": {"on_each_member's_sign": {"agree": 9, "disagree": 0}, "on_each_pair's_order": {"agree": 30, "disagree": 2, "too_close_to_tell": 4}}, "all methods": {"on_each_member's_sign": {"agree": 5, "disagree": 4}, "on_each_pair's_order": {"agree": 23, "disagree": 9, "too_close_to_tell": 4}}, "HSE06-D3(BJ) against r²SCAN+rVV10": {"on_each_member's_sign": {"agree": 9, "disagree": 0}, "on_each_pair's_order": {"agree": 32, "disagree": 0, "too_close_to_tell": 4}, "mean_difference": 0.0178, "mean_absolute_difference_as_percent_of_the_mean_size": 5.4, "mean_absolute_difference_in_changes_between_members_as_percent_of_their_mean_size": 15.1}, "rev-vdW-DF2 against r²SCAN+rVV10": {"on_each_member's_sign": {"agree": 9, "disagree": 0}, "on_each_pair's_order": {"agree": 33, "disagree": 1, "too_close_to_tell": 2}, "mean_difference": 0.128, "mean_absolute_difference_as_percent_of_the_mean_size": 12.9, "mean_absolute_difference_in_changes_between_members_as_percent_of_their_mean_size": 11.6}, "ωB97M-V against r²SCAN+rVV10": {"on_each_member's_sign": {"agree": 9, "disagree": 0}, "on_each_pair's_order": {"agree": 34, "disagree": 0, "too_close_to_tell": 2}, "mean_difference": 0.0344, "mean_absolute_difference_as_percent_of_the_mean_size": 5.1, "mean_absolute_difference_in_changes_between_members_as_percent_of_their_mean_size": 16.7}, "RPBE against r²SCAN+rVV10": {"on_each_member's_sign": {"agree": 5, "disagree": 4}, "on_each_pair's_order": {"agree": 26, "disagree": 8, "too_close_to_tell": 2}, "mean_difference": 0.887, "mean_absolute_difference_as_percent_of_the_mean_size": 89.7, "mean_absolute_difference_in_changes_between_members_as_percent_of_their_mean_size": 82.7}}}, {"quantity": "the energy for the atom to leave with its ligands, in eV", "methods_and_checks": ["A model of a step in thermal atomic layer etching. Materials and reagents are varied systematically, so this pair needn't be a known or workable etch. Each value is the energy of its equation's right side less the left, so a large positive one is a very unfavourable step. What isn't in square brackets is a gas. Each gas is the one written molecule, though some would condense or form dimers, as those of Al and Ga do strongly. Plane-wave PAW DFT, with no zero-point terms. Learned potentials proposed the structures, r²SCAN+rVV10 converged them, and any other method is a single point on those. RPBE has no dispersion term, so can put a state that dispersion binds, as it does a large adsorbed molecule, far too high. This sort of step hasn't been checked against measurements on surfaces. With two or more ligands on the atom, one search alone can miss a far lower form. "], "members": [{"member": "CH₃CN", "note": "[Zn with 2 Cl and 2 CH₃CN, 2 H] → [vacancy, 2 H] + ZnCl₂(CH₃CN)₂. With 2 Cl and 2 CH₃CN, the Zn atom has moved 7.2 Å from its site, and is already partly removed. By a learned potential, the surface with 2 Cl and 2 CH₃CN on its Zn atom and 2 H on its O atoms is metastable by about 0.3 eV.", "r²SCAN+rVV10": 3.48, "HSE06-D3(BJ)": 3.54, "rev-vdW-DF2": 3.01, "RPBE": 1.41, "ωB97M-V": 3.47}, {"member": "CO", "note": "[Zn with 2 Cl and 2 CO, 2 H] → [vacancy, 2 H] + ZnCl₂(CO)₂. With 2 Cl and 2 CO, the Zn atom has moved 7.1 Å from its site, and is already partly removed. By a learned potential, the surface with 2 Cl and 2 CO on its Zn atom and 2 H on its O atoms is metastable by about 0.8 eV.", "r²SCAN+rVV10": 3.16, "HSE06-D3(BJ)": 3.19, "rev-vdW-DF2": 2.72, "RPBE": 1.46, "ωB97M-V": 3.09}, {"member": "NH₃", "note": "[Zn with 2 Cl and 2 NH₃, 2 H] → [vacancy, 2 H] + ZnCl₂(NH₃)₂. With 2 Cl and 2 NH₃, the Zn atom has moved 7.1 Å from its site, and is already partly removed. By a learned potential, the surface with 2 Cl and 2 NH₃ on its Zn atom and 2 H on its O atoms is metastable by about 0.2 eV.", "r²SCAN+rVV10": 3.72, "HSE06-D3(BJ)": 3.79, "rev-vdW-DF2": 3.31, "RPBE": 2.0, "ωB97M-V": 3.68}, {"member": "NMe₃", "note": "[Zn with 2 Cl and 2 NMe₃, 2 H] → [vacancy, 2 H] + ZnCl₂(NMe₃)₂. With 2 Cl and 2 NMe₃, the Zn atom has moved 6.9 Å from its site, and is already partly removed. By a learned potential, the surface with 2 Cl and 2 NMe₃ on its Zn atom and 2 H on its O atoms is metastable by about 0.9 eV.", "r²SCAN+rVV10": 2.75, "HSE06-D3(BJ)": 2.8, "rev-vdW-DF2": 2.29, "RPBE": 0.52, "ωB97M-V": 2.81}, {"member": "N₂H₄", "note": "[Zn with 2 Cl and 2 N₂H₄, 2 H] → [vacancy, 2 H] + ZnCl₂(N₂H₄)₂. With 2 Cl and 2 N₂H₄, the Zn atom has moved 7.0 Å from its site, and is already partly removed. By a learned potential, the surface with 2 Cl and 2 N₂H₄ on its Zn atom and 2 H on its O atoms is metastable by about 0.4 eV. Its own record lists a doubt.", "r²SCAN+rVV10": 4.3, "HSE06-D3(BJ)": 4.27, "rev-vdW-DF2": 3.76, "RPBE": 1.93, "ωB97M-V": 4.25}, {"member": "PEt₃", "note": "[Zn with 2 Cl and 2 PEt₃, 2 H] → [vacancy, 2 H] + ZnCl₂(PEt₃)₂. With 2 Cl and 2 PEt₃, the Zn atom has moved 7.0 Å from its site, and is already partly removed. With 2 Cl and 2 PEt₃, a ligand is mainly bonded to a neighbouring Zn atom. By a learned potential, the surface with 2 Cl and 2 PEt₃ on its Zn atom and 2 H on its O atoms is metastable by about 0.3 eV.", "r²SCAN+rVV10": 3.71, "HSE06-D3(BJ)": 3.87, "rev-vdW-DF2": 3.11, "RPBE": 0.5, "ωB97M-V": 3.8}, {"member": "PMe₃", "note": "[Zn with 2 Cl and 2 PMe₃, 2 H] → [vacancy, 2 H] + ZnCl₂(PMe₃)₂. With 2 Cl and 2 PMe₃, the Zn atom has moved 7.1 Å from its site, and is already partly removed. With 2 Cl and 2 PMe₃, a ligand is mainly bonded to a neighbouring Zn atom. By a learned potential, the surface with 2 Cl and 2 PMe₃ on its Zn atom and 2 H on its O atoms is metastable by about 0.3 eV.", "r²SCAN+rVV10": 3.59, "HSE06-D3(BJ)": 3.79, "rev-vdW-DF2": 3.09, "RPBE": 1.04, "ωB97M-V": 3.68}, {"member": "THF", "note": "[Zn with 2 Cl and 2 THF, 2 H] → [vacancy, 2 H] + ZnCl₂(THF)₂. With 2 Cl and 2 THF, the Zn atom has moved 7.2 Å from its site, and is already partly removed. By a learned potential, the surface with 2 Cl and 2 THF on its Zn atom and 2 H on its O atoms is metastable by about 0.4 eV.", "r²SCAN+rVV10": 3.16, "HSE06-D3(BJ)": 3.25, "rev-vdW-DF2": 2.66, "RPBE": 0.83, "ωB97M-V": 3.2}, {"member": "py", "note": "[Zn with 2 Cl and 2 py, 2 H] → [vacancy, 2 H] + ZnCl₂(py)₂. With 2 Cl and 2 py, the Zn atom has moved 6.9 Å from its site, and is already partly removed. By a learned potential, the surface with 2 Cl and 2 py on its Zn atom and 2 H on its O atoms is metastable by about 0.5 eV.", "r²SCAN+rVV10": 3.26, "HSE06-D3(BJ)": 3.34, "rev-vdW-DF2": 2.76, "RPBE": 0.74, "ωB97M-V": 3.28}], "agreement": {"margin": 0.03, "all methods but RPBE": {"on_each_member's_sign": {"agree": 9, "disagree": 0}, "on_each_pair's_order": {"agree": 32, "disagree": 2, "too_close_to_tell": 2}}, "all methods": {"on_each_member's_sign": {"agree": 9, "disagree": 0}, "on_each_pair's_order": {"agree": 21, "disagree": 13, "too_close_to_tell": 2}}, "HSE06-D3(BJ) against r²SCAN+rVV10": {"on_each_member's_sign": {"agree": 9, "disagree": 0}, "on_each_pair's_order": {"agree": 33, "disagree": 0, "too_close_to_tell": 3}, "mean_difference": 0.0789, "mean_absolute_difference_as_percent_of_the_mean_size": 2.5, "mean_absolute_difference_in_changes_between_members_as_percent_of_their_mean_size": 15.1}, "rev-vdW-DF2 against r²SCAN+rVV10": {"on_each_member's_sign": {"agree": 9, "disagree": 0}, "on_each_pair's_order": {"agree": 33, "disagree": 0, "too_close_to_tell": 3}, "mean_difference": -0.491, "mean_absolute_difference_as_percent_of_the_mean_size": 14.2, "mean_absolute_difference_in_changes_between_members_as_percent_of_their_mean_size": 12.6}, "ωB97M-V against r²SCAN+rVV10": {"on_each_member's_sign": {"agree": 9, "disagree": 0}, "on_each_pair's_order": {"agree": 33, "disagree": 0, "too_close_to_tell": 3}, "mean_difference": 0.0144, "mean_absolute_difference_as_percent_of_the_mean_size": 1.5, "mean_absolute_difference_in_changes_between_members_as_percent_of_their_mean_size": 14.1}, "RPBE against r²SCAN+rVV10": {"on_each_member's_sign": {"agree": 9, "disagree": 0}, "on_each_pair's_order": {"agree": 22, "disagree": 11, "too_close_to_tell": 3}, "mean_difference": -2.3, "mean_absolute_difference_as_percent_of_the_mean_size": 66.5, "mean_absolute_difference_in_changes_between_members_as_percent_of_their_mean_size": 102.8}}}, {"quantity": "the energy of the whole removal from this site, in eV", "methods_and_checks": ["A model of a step in thermal atomic layer etching. Materials and reagents are varied systematically, so this pair needn't be a known or workable etch. Each value is the energy of its equation's right side less the left, so a large positive one is a very unfavourable step. What isn't in square brackets is a gas. Each gas is the one written molecule, though some would condense or form dimers, as those of Al and Ga do strongly. Plane-wave PAW DFT, with no zero-point terms. Learned potentials proposed the structures, r²SCAN+rVV10 converged them, and any other method is a single point on those. RPBE has no dispersion term, so can put a state that dispersion binds, as it does a large adsorbed molecule, far too high. This sort of step hasn't been checked against measurements on surfaces. With two or more ligands on the atom, one search alone can miss a far lower form. "], "members": [{"member": "CH₃CN", "note": "[surface] + 2 HCl + 2 CH₃CN → [vacancy, 2 H] + ZnCl₂(CH₃CN)₂.", "r²SCAN+rVV10": -2.37, "HSE06-D3(BJ)": -2.3, "rev-vdW-DF2": -2.2, "RPBE": -2.17, "ωB97M-V": -2.34}, {"member": "CO", "note": "[surface] + 2 HCl + 2 CO → [vacancy, 2 H] + ZnCl₂(CO)₂.", "r²SCAN+rVV10": -1.64, "HSE06-D3(BJ)": -1.56, "rev-vdW-DF2": -1.56, "RPBE": -1.62, "ωB97M-V": -1.5}, {"member": "NH₃", "note": "[surface] + 2 HCl + 2 NH₃ → [vacancy, 2 H] + ZnCl₂(NH₃)₂.", "r²SCAN+rVV10": -2.99, "HSE06-D3(BJ)": -2.93, "rev-vdW-DF2": -2.8, "RPBE": -2.75, "ωB97M-V": -2.99}, {"member": "NMe₃", "note": "[surface] + 2 HCl + 2 NMe₃ → [vacancy, 2 H] + ZnCl₂(NMe₃)₂.", "r²SCAN+rVV10": -3.35, "HSE06-D3(BJ)": -3.23, "rev-vdW-DF2": -3.12, "RPBE": -2.54, "ωB97M-V": -3.41}, {"member": "N₂H₄", "note": "[surface] + 2 HCl + 2 N₂H₄ → [vacancy, 2 H] + ZnCl₂(N₂H₄)₂. Its own record lists a doubt.", "r²SCAN+rVV10": -3.28, "HSE06-D3(BJ)": -3.17, "rev-vdW-DF2": -3.07, "RPBE": -2.84, "ωB97M-V": -3.25}, {"member": "PEt₃", "note": "[surface] + 2 HCl + 2 PEt₃ → [vacancy, 2 H] + ZnCl₂(PEt₃)₂.", "r²SCAN+rVV10": -3.6, "HSE06-D3(BJ)": -3.61, "rev-vdW-DF2": -3.35, "RPBE": -2.82, "ωB97M-V": -3.51}, {"member": "PMe₃", "note": "[surface] + 2 HCl + 2 PMe₃ → [vacancy, 2 H] + ZnCl₂(PMe₃)₂.", "r²SCAN+rVV10": -3.38, "HSE06-D3(BJ)": -3.36, "rev-vdW-DF2": -3.13, "RPBE": -2.85, "ωB97M-V": -3.24}, {"member": "THF", "note": "[surface] + 2 HCl + 2 THF → [vacancy, 2 H] + ZnCl₂(THF)₂.", "r²SCAN+rVV10": -2.83, "HSE06-D3(BJ)": -2.68, "rev-vdW-DF2": -2.61, "RPBE": -2.14, "ωB97M-V": -2.89}, {"member": "py", "note": "[surface] + 2 HCl + 2 pyridine → [vacancy, 2 H] + ZnCl₂(py)₂.", "r²SCAN+rVV10": -3.31, "HSE06-D3(BJ)": -3.26, "rev-vdW-DF2": -3.12, "RPBE": -2.8, "ωB97M-V": -3.34}], "agreement": {"margin": 0.03, "all methods but RPBE": {"on_each_member's_sign": {"agree": 9, "disagree": 0}, "on_each_pair's_order": {"agree": 31, "disagree": 2, "too_close_to_tell": 3}}, "all methods": {"on_each_member's_sign": {"agree": 9, "disagree": 0}, "on_each_pair's_order": {"agree": 25, "disagree": 6, "too_close_to_tell": 5}}, "HSE06-D3(BJ) against r²SCAN+rVV10": {"on_each_member's_sign": {"agree": 9, "disagree": 0}, "on_each_pair's_order": {"agree": 33, "disagree": 0, "too_close_to_tell": 3}, "mean_difference": 0.0722, "mean_absolute_difference_as_percent_of_the_mean_size": 2.5, "mean_absolute_difference_in_changes_between_members_as_percent_of_their_mean_size": 8.8}, "rev-vdW-DF2 against r²SCAN+rVV10": {"on_each_member's_sign": {"agree": 9, "disagree": 0}, "on_each_pair's_order": {"agree": 32, "disagree": 0, "too_close_to_tell": 4}, "mean_difference": 0.199, "mean_absolute_difference_as_percent_of_the_mean_size": 6.7, "mean_absolute_difference_in_changes_between_members_as_percent_of_their_mean_size": 8.4}, "ωB97M-V against r²SCAN+rVV10": {"on_each_member's_sign": {"agree": 9, "disagree": 0}, "on_each_pair's_order": {"agree": 32, "disagree": 1, "too_close_to_tell": 3}, "mean_difference": 0.0311, "mean_absolute_difference_as_percent_of_the_mean_size": 2.2, "mean_absolute_difference_in_changes_between_members_as_percent_of_their_mean_size": 13.7}, "RPBE against r²SCAN+rVV10": {"on_each_member's_sign": {"agree": 9, "disagree": 0}, "on_each_pair's_order": {"agree": 26, "disagree": 3, "too_close_to_tell": 7}, "mean_difference": 0.469, "mean_absolute_difference_as_percent_of_the_mean_size": 15.8, "mean_absolute_difference_in_changes_between_members_as_percent_of_their_mean_size": 48.2}}}, {"quantity": "the energy of the whole removal from the bulk crystal, in eV", "methods_and_checks": ["A model of a step in thermal atomic layer etching. Materials and reagents are varied systematically, so this pair needn't be a known or workable etch. Each value is the energy of its equation's right side less the left, so a large positive one is a very unfavourable step. What isn't in square brackets is a gas. Each gas is the one written molecule, though some would condense or form dimers, as those of Al and Ga do strongly. Plane-wave PAW DFT, with no zero-point terms. Learned potentials proposed the structures, r²SCAN+rVV10 converged them, and any other method is a single point on those. RPBE has no dispersion term, so can put a state that dispersion binds, as it does a large adsorbed molecule, far too high. This sort of step hasn't been checked against measurements on surfaces. With two or more ligands on the atom, one search alone can miss a far lower form. "], "members": [{"member": "CH₃CN", "note": "[Zn's share of the crystal] + 2 HCl + 2 CH₃CN → ZnCl₂(CH₃CN)₂ + H₂O.", "r²SCAN+rVV10": -1.12, "HSE06-D3(BJ)": -1.14, "rev-vdW-DF2": -1.1, "RPBE": -1.41, "ωB97M-V": -1.08}, {"member": "CO", "note": "[Zn's share of the crystal] + 2 HCl + 2 CO → ZnCl₂(CO)₂ + H₂O.", "r²SCAN+rVV10": -0.4, "HSE06-D3(BJ)": -0.4, "rev-vdW-DF2": -0.45, "RPBE": -0.87, "ωB97M-V": -0.24}, {"member": "NH₃", "note": "[Zn's share of the crystal] + 2 HCl + 2 NH₃ → ZnCl₂(NH₃)₂ + H₂O.", "r²SCAN+rVV10": -1.74, "HSE06-D3(BJ)": -1.78, "rev-vdW-DF2": -1.7, "RPBE": -2.0, "ωB97M-V": -1.74}, {"member": "NMe₃", "note": "[Zn's share of the crystal] + 2 HCl + 2 NMe₃ → ZnCl₂(NMe₃)₂ + H₂O.", "r²SCAN+rVV10": -2.11, "HSE06-D3(BJ)": -2.08, "rev-vdW-DF2": -2.02, "RPBE": -1.78, "ωB97M-V": -2.16}, {"member": "N₂H₄", "note": "[Zn's share of the crystal] + 2 HCl + 2 N₂H₄ → ZnCl₂(N₂H₄)₂ + H₂O. Its own record lists a doubt.", "r²SCAN+rVV10": -2.03, "HSE06-D3(BJ)": -2.01, "rev-vdW-DF2": -1.97, "RPBE": -2.08, "ωB97M-V": -1.99}, {"member": "PEt₃", "note": "[Zn's share of the crystal] + 2 HCl + 2 PEt₃ → ZnCl₂(PEt₃)₂ + H₂O.", "r²SCAN+rVV10": -2.36, "HSE06-D3(BJ)": -2.46, "rev-vdW-DF2": -2.25, "RPBE": -2.06, "ωB97M-V": -2.25}, {"member": "PMe₃", "note": "[Zn's share of the crystal] + 2 HCl + 2 PMe₃ → ZnCl₂(PMe₃)₂ + H₂O.", "r²SCAN+rVV10": -2.13, "HSE06-D3(BJ)": -2.2, "rev-vdW-DF2": -2.03, "RPBE": -2.09, "ωB97M-V": -1.98}, {"member": "THF", "note": "[Zn's share of the crystal] + 2 HCl + 2 THF → ZnCl₂(THF)₂ + H₂O.", "r²SCAN+rVV10": -1.59, "HSE06-D3(BJ)": -1.52, "rev-vdW-DF2": -1.51, "RPBE": -1.38, "ωB97M-V": -1.63}, {"member": "py", "note": "[Zn's share of the crystal] + 2 HCl + 2 pyridine → ZnCl₂(py)₂ + H₂O.", "r²SCAN+rVV10": -2.07, "HSE06-D3(BJ)": -2.1, "rev-vdW-DF2": -2.02, "RPBE": -2.04, "ωB97M-V": -2.08}], "agreement": {"margin": 0.03, "all methods but RPBE": {"on_each_member's_sign": {"agree": 9, "disagree": 0}, "on_each_pair's_order": {"agree": 32, "disagree": 2, "too_close_to_tell": 2}}, "all methods": {"on_each_member's_sign": {"agree": 9, "disagree": 0}, "on_each_pair's_order": {"agree": 25, "disagree": 6, "too_close_to_tell": 5}}, "HSE06-D3(BJ) against r²SCAN+rVV10": {"on_each_member's_sign": {"agree": 9, "disagree": 0}, "on_each_pair's_order": {"agree": 34, "disagree": 0, "too_close_to_tell": 2}, "mean_difference": -0.0156, "mean_absolute_difference_as_percent_of_the_mean_size": 2.4, "mean_absolute_difference_in_changes_between_members_as_percent_of_their_mean_size": 9.2}, "rev-vdW-DF2 against r²SCAN+rVV10": {"on_each_member's_sign": {"agree": 9, "disagree": 0}, "on_each_pair's_order": {"agree": 33, "disagree": 0, "too_close_to_tell": 3}, "mean_difference": 0.0556, "mean_absolute_difference_as_percent_of_the_mean_size": 3.9, "mean_absolute_difference_in_changes_between_members_as_percent_of_their_mean_size": 8.3}, "ωB97M-V against r²SCAN+rVV10": {"on_each_member's_sign": {"agree": 9, "disagree": 0}, "on_each_pair's_order": {"agree": 33, "disagree": 1, "too_close_to_tell": 2}, "mean_difference": 0.0444, "mean_absolute_difference_as_percent_of_the_mean_size": 3.9, "mean_absolute_difference_in_changes_between_members_as_percent_of_their_mean_size": 13.8}, "RPBE against r²SCAN+rVV10": {"on_each_member's_sign": {"agree": 9, "disagree": 0}, "on_each_pair's_order": {"agree": 26, "disagree": 4, "too_close_to_tell": 6}, "mean_difference": -0.0178, "mean_absolute_difference_as_percent_of_the_mean_size": 12.7, "mean_absolute_difference_in_changes_between_members_as_percent_of_their_mean_size": 49.0}}}]}